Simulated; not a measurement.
{"series": "Paramagnetic pairs with Hf on a site of Al in wurtzite AlN, at the charge -1", "what_changes": "its partner (a small v is a vacancy)", "about": "These values are gathered from the members' own records, and the series may have further members that aren't given here. A pair of members is compared in the methods that have both. The methods disagree on it if two put it in opposite orders, each by more than any stated margin, and it's otherwise too close to tell if one is within that margin. Signs are counted likewise. A percentage is null where the mean size is within the margin. Agreement between methods doesn't show that they're right.", "quantities": [{"quantity": "the principal hyperfine coupling of ²⁷Al, for the shell and along the axis where it's largest in HSE06, in MHz", "methods_and_checks": ["These are calculated by DFT in VASP, in HSE06, a dielectric-dependent PBE0, r²SCAN and PBEsol, all at HSE06's static structure, with no spin–orbit coupling. Even in the hybrids, a small isotropic part can be off by tens of per cent or more for that reason, as each record's tests on radicals show. Each cell has one k-point. For the same spin density a coupling goes as 1/S. Against measured couplings, HSE06's median error in size was 7% for nuclei other than transition-metal guests' own, which passed our check, and 39% for those, which missed it: d³ and d⁵ ions were too small, and the d⁷ and d⁸ ions of Co, Ni and Cu too large."], "members": [{"member": "Be_Al, S = 1/2", "note": "In PBEsol this coupling differs between the one k-point and a mesh by 14% of the larger.", "HSE06": 45.4, "DD-PBE0": 45.7, "r²SCAN": 47.4, "PBEsol": 52.8}, {"member": "C_N, S = 1/2", "HSE06": 38.4, "DD-PBE0": 39.3, "r²SCAN": 42.5, "PBEsol": 47.9}, {"member": "Ca_Al, S = 1/2", "note": "In PBEsol this coupling differs between the one k-point and a mesh by 12% of the larger.", "HSE06": 37.7, "DD-PBE0": 38.0, "r²SCAN": 39.2, "PBEsol": 44.8}, {"member": "Ge_Al, S = 1/2", "HSE06": 28.3, "DD-PBE0": 28.5, "r²SCAN": 29.5, "PBEsol": 30.0}, {"member": "H_i, S = 1/2", "note": "In PBEsol this coupling differs between the one k-point and a mesh by 34% of the larger.", "HSE06": 34.2, "DD-PBE0": 34.5, "r²SCAN": 36.8, "PBEsol": 42.7}, {"member": "Hf_Al, S = 1/2", "HSE06": 44.8, "DD-PBE0": 45.0, "r²SCAN": 48.4}, {"member": "Mg_Al, S = 1/2", "note": "In PBEsol this coupling differs between the one k-point and a mesh by 23% of the larger.", "HSE06": 42.5, "DD-PBE0": 42.8, "r²SCAN": 43.8, "PBEsol": 50.5}, {"member": "O_N, S = 1/2", "HSE06": -107.0, "DD-PBE0": -105.0, "r²SCAN": -143.0, "PBEsol": -60.8}, {"member": "Sc_Al, S = 1", "note": "In PBEsol this coupling differs between the one k-point and a mesh by 13% of the larger.", "HSE06": 17.1, "DD-PBE0": 17.2, "r²SCAN": 18.1, "PBEsol": 17.4}, {"member": "Si_Al, S = 1/2", "note": "In PBEsol this coupling differs between the one k-point and a mesh by 10% of the larger.", "HSE06": 27.9, "DD-PBE0": 28.1, "r²SCAN": 29.3, "PBEsol": 29.6}, {"member": "Ti_Al, S = 3/2", "note": "another state is close; the PAW file's error in its metal's a is large", "HSE06": 19.3, "DD-PBE0": 19.5, "r²SCAN": 20.0, "PBEsol": 20.5}, {"member": "Y_Al, S = 1", "note": "In PBEsol this coupling differs between the one k-point and a mesh by 16% of the larger.", "HSE06": 18.8, "DD-PBE0": 18.9, "r²SCAN": 19.7, "PBEsol": 20.2}, {"member": "Zn_Al, S = 1/2", "note": "In PBEsol this coupling differs between the one k-point and a mesh by 14% of the larger.", "HSE06": 40.0, "DD-PBE0": 40.2, "r²SCAN": 41.4, "PBEsol": 47.1}, {"member": "Zr_Al, S = 1/2", "note": "a small coupling of Zr is rough; the PAW file's error in its metal's a is large. In PBEsol this coupling differs between the one k-point and a mesh by 11% of the larger.", "HSE06": 28.0, "DD-PBE0": 28.2, "r²SCAN": 29.2, "PBEsol": 27.4}, {"member": "v_Al, S = 1/2", "HSE06": -31.3, "DD-PBE0": -31.1, "r²SCAN": -30.9, "PBEsol": -22.8}, {"member": "v_N, S = 1/2", "HSE06": 276.0, "DD-PBE0": 276.0, "r²SCAN": 282.0, "PBEsol": 255.0}]}, {"quantity": "the principal hyperfine coupling of ¹⁴N, for the shell and along the axis where it's largest in HSE06, in MHz", "methods_and_checks": ["These are calculated by DFT in VASP, in HSE06, a dielectric-dependent PBE0, r²SCAN and PBEsol, all at HSE06's static structure, with no spin–orbit coupling. Even in the hybrids, a small isotropic part can be off by tens of per cent or more for that reason, as each record's tests on radicals show. Each cell has one k-point. For the same spin density a coupling goes as 1/S. Against measured couplings, HSE06's median error in size was 7% for nuclei other than transition-metal guests' own, which passed our check, and 39% for those, which missed it: d³ and d⁵ ions were too small, and the d⁷ and d⁸ ions of Co, Ni and Cu too large."], "members": [{"member": "Be_Al, S = 1/2", "note": "In PBEsol this coupling differs between the one k-point and a mesh by 28% of the larger.", "HSE06": 20.7, "DD-PBE0": 20.9, "r²SCAN": 24.7, "PBEsol": 23.3}, {"member": "C_N, S = 1/2", "note": "In PBEsol this coupling differs between the one k-point and a mesh by 12% of the larger.", "HSE06": 43.7, "DD-PBE0": 43.9, "r²SCAN": 46.8, "PBEsol": 46.0}, {"member": "Ca_Al, S = 1/2", "note": "In PBEsol this coupling differs between the one k-point and a mesh by 23% of the larger.", "HSE06": 23.1, "DD-PBE0": 23.2, "r²SCAN": 25.8, "PBEsol": 24.5}, {"member": "Ge_Al, S = 1/2", "HSE06": 18.4, "DD-PBE0": 18.6, "r²SCAN": 19.8, "PBEsol": 19.1}, {"member": "H_i, S = 1/2", "note": "In PBEsol this coupling differs between the one k-point and a mesh by 15% of the larger.", "HSE06": 29.8, "DD-PBE0": 29.9, "r²SCAN": 32.8, "PBEsol": 31.7}, {"member": "Hf_Al, S = 1/2", "HSE06": 5.19, "DD-PBE0": 5.18, "r²SCAN": 8.81, "PBEsol": 3.33}, {"member": "Mg_Al, S = 1/2", "note": "In PBEsol this coupling differs between the one k-point and a mesh by 19% of the larger.", "HSE06": 28.7, "DD-PBE0": 28.8, "r²SCAN": 31.9, "PBEsol": 29.9}, {"member": "O_N, S = 1/2", "HSE06": 16.4, "DD-PBE0": 16.5, "r²SCAN": 18.5, "PBEsol": 15.5}, {"member": "Sc_Al, S = 1", "HSE06": -3.36, "DD-PBE0": -3.33, "r²SCAN": -1.15, "PBEsol": -2.9}, {"member": "Si_Al, S = 1/2", "HSE06": 14.3, "DD-PBE0": 14.4, "r²SCAN": 15.5, "PBEsol": 14.6}, {"member": "Ti_Al, S = 3/2", "note": "another state is close; the PAW file's error in its metal's a is large. In PBEsol this coupling differs between the one k-point and a mesh by 12% of the larger.", "HSE06": 5.72, "DD-PBE0": 5.78, "r²SCAN": 6.65, "PBEsol": 6.39}, {"member": "Y_Al, S = 1", "HSE06": 5.31, "DD-PBE0": 5.33, "r²SCAN": 8.31, "PBEsol": 4.23}, {"member": "Zn_Al, S = 1/2", "note": "In PBEsol this coupling differs between the one k-point and a mesh by 19% of the larger.", "HSE06": 27.5, "DD-PBE0": 27.6, "r²SCAN": 30.8, "PBEsol": 29.1}, {"member": "Zr_Al, S = 1/2", "note": "a small coupling of Zr is rough; the PAW file's error in its metal's a is large", "HSE06": 4.16, "DD-PBE0": 4.11, "r²SCAN": 7.62, "PBEsol": 2.74}, {"member": "v_Al, S = 1/2", "HSE06": 105.0, "DD-PBE0": 104.0, "r²SCAN": 122.0, "PBEsol": 75.2}, {"member": "v_N, S = 1/2", "HSE06": 29.7, "DD-PBE0": 29.7, "r²SCAN": 32.2, "PBEsol": 28.2}], "agreement": {"margin": 1.0, "all methods": {"on_each_member's_sign": {"agree": 16, "disagree": 0}, "on_each_pair's_order": {"agree": 108, "disagree": 2, "too_close_to_tell": 10}}, "DD-PBE0 against HSE06": {"on_each_member's_sign": {"agree": 16, "disagree": 0}, "on_each_pair's_order": {"agree": 115, "disagree": 0, "too_close_to_tell": 5}, "mean_difference": 0.0156, "mean_absolute_difference_as_percent_of_the_mean_size": 0.6, "mean_absolute_difference_in_changes_between_members_as_percent_of_their_mean_size": 0.9}, "r²SCAN against HSE06": {"on_each_member's_sign": {"agree": 16, "disagree": 0}, "on_each_pair's_order": {"agree": 112, "disagree": 0, "too_close_to_tell": 8}, "mean_difference": 3.54, "mean_absolute_difference_as_percent_of_the_mean_size": 14.9, "mean_absolute_difference_in_changes_between_members_as_percent_of_their_mean_size": 11.3}, "PBEsol against HSE06": {"on_each_member's_sign": {"agree": 16, "disagree": 0}, "on_each_pair's_order": {"agree": 111, "disagree": 0, "too_close_to_tell": 9}, "mean_difference": -1.46, "mean_absolute_difference_as_percent_of_the_mean_size": 13.0, "mean_absolute_difference_in_changes_between_members_as_percent_of_their_mean_size": 22.0}}}]}